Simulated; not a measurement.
{"material": "Cmcm Pd₃S(110) on Fdd2 Ba₃P₄(100)", "family": "metals on semiconductors and insulators", "design": {"substrate": "Ba3P4", "film": "Pd3S", "fit": 1}, "method": "One abrupt interface between two stoichiometric slabs in vacuum, at 0 K, with the film strained to the substrate. Indices are on the axes of each space group's standard setting. Each crystal was relaxed beforehand in r²SCAN+rVV10 in VASP. The learned potential PET-MAD ranked its faces and endings, and with D3 chose the arrangement, and but for magnetic metals and some other magnets set the film's thinning and inner displacements and each slab's far face, which DFT holds as they are. r²SCAN+rVV10 in our DFT code (PAW, 480 eV, dipole correction) relaxed up to 6 Å on each side of the interface, and the same atoms of each slab alone, for up to three pairs of endings. The values are those of the pair with the highest work of separation less the cost of its two cuts, which is the potential's less what the bare slabs gain in DFT. That pair's bare substrate is then looked up in a table, made once beforehand, of the slabs that this library's calculations relaxed for the same cut of that face. The lowest in the same cell and on the same k-mesh is taken, unless one on another mesh, or in a smaller cell that tiles this one, is clearly lower. Any with more paired anions is passed over. The table's slab is run as it stands, in this cell and on this k-mesh, and here it's 0.31 J/m² lower than the search's own. So the work of separation, the substrate's bare levels and the dipole are that slab's. The bare film is the search's own, and may not be its lowest. The field that carries the joined cell's band edges to the interface is still fitted with the search's own slab. Band edges are those of the unstrained bulk crystals in HSE06, plus any spin–orbit shift, lined up by the atoms' potentials in each slab's middle, and followed to the interface along any field there. The spin–orbit shifts of Ba₃P₄ are from r²SCAN in VASP.", "check_against_measurements": {"summary": "The barriers were compared with published measurements on 249 pairs, whatever face was measured and with a pair's two barriers related by its measured gap, and were 0.45 eV off for electrons and 0.53 for holes (root mean square), with the largest misses on wide gaps. Their differences between two substrates under one metal beat predicting none, though for electrons only narrowly without the gaps of over 5 eV, but those between two metals on one substrate didn't: they were 0.44 eV off against 0.38, though 70% of those measured at 0.2 eV or more had the right sign. The works were compared with those of 62 pairs, mostly from liquid drops on ceramics or glass and then raised by 28% (the median by which the solid metals' calculated surface energies exceed their liquids' measured surface tensions), and were 0.76 J/m² too high on average, most of all on nitrides, SiC and diamond, and their differences were worse than predicting none (1.04 against 0.54 J/m²). The dipole is unchecked. Where two metals' barriers were calculated to differ by 0.65 eV or more, the measured difference was typically a third of that, so a ranking of metals is the calculation's, and may not hold in real contacts. The 25 electron barriers that were calculated at 0.6 eV or less, with 1.5 eV or more for holes, were 0.5 eV too low on average. About a fifth of the library was added after this comparison: most of its magnets, ordered alloys and semimetals, every crystal of over 24 atoms, and those with Pr, Nd or a noble gas. Eleven electron barriers with those metals, seven of them Cr's, were then 0.77 eV off, or 0.43 without Cr on BN, which was 2.2 eV too low. Three more were stopped unfinished.", "properties": {"electron barrier": {"bar": "missed, with an error in a change of substrate of 0.63 eV, against a bar of 0.40 and 1.31 for predicting no change", "least_change_taken_as_resolved": "0.65 eV"}, "hole barrier": {"bar": "missed, with an error in a change of substrate of 0.80 eV, against a bar of 0.40 and 1.71 for predicting no change", "least_change_taken_as_resolved": "0.8 eV"}}, "failed": {"a barrier's change between two metals on one substrate": "an error of 0.44 eV, against a bar of 0.40 and 0.38 for predicting no change", "work of separation": "an error in a change of 1.04 J/m², against a bar of 0.45 and 0.54 for predicting no change"}}, "known_limit": "Against measurements of liquid metals on crystals with a gap, this method's works of separation did worse than predicting no change. They are those of ideal, clean faces, and can be many times the measured ones, above all on diamond, SiC and nitrides. Our DFT code often warns that a k-mesh, which is shifted off Γ, lacks the crystal's symmetry. For 107 bulk crystals with that warning, the HSE06 gaps were within 0.1 eV of VASP's. Its effect on the slabs is untested.", "warnings": ["Nothing tests how far the two crystals would react in time, or whether this interface could be grown. Other faces, endings or oxygen contents can give very different values."], "caution": "Some of these results are doubtful; see the notes after them.", "substrate": {"formula": "Ba3P4", "space_group": "Fdd2", "lattice_lengths_A": [14.824, 18.217, 6.184], "face": "(100)", "cells_in_the_ending": 1, "outer_planes_before_relaxing": "P, P at 1.1 Å, Ba₃ at 2.3 Å (the cut goes through a plane of P₂, and leaves it partly filled, with P)", "on_the_relaxed_bare_face": "each element's outermost atom lies at a depth of 0.0 Å for P and 0.8 Å for Ba", "hse06_gap_eV": 1.07, "r2scan_rvv10_gap_without_spin_orbit_coupling_eV": 0.64, "spin_orbit_coupling_included": true, "bare_ionisation_energy_eV": null, "bare_electron_affinity_eV": null}, "film": {"formula": "Pd3S", "space_group": "Cmcm", "lattice_lengths_A": [7.367, 5.358, 6.299], "face": "(110)", "cells_in_the_ending": 1, "outer_planes_before_relaxing": "Pd, Pd at 0.3 Å, S at 1.0 Å, Pd at 1.7 Å", "on_the_relaxed_bare_face": "each element's outermost atom lies at a depth of 0.0 Å for Pd and 0.2 Å for S", "note": "The lattice lengths are the unstrained crystal's, and the bare levels the strained film's.", "bare_work_function_eV": 4.93}, "fit": "4 cells of Pd₃S(110) on 2 of Ba₃P₄(100), with [001] along [001], in 112.7 Å² and 180 atoms; the film is strained by +0.0% and −1.8% in the plane and +1.0% along its normal", "values": {"electron_barrier_eV": 0.53, "hole_barrier_eV": 0.54, "work_of_separation_J_per_m2": 2.03, "shortest_distance_across_A": 2.22, "interface_dipole_eV": null}, "standard_errors": {}, "definitions": {"electron_barrier_eV": "The substrate's conduction edge less the Fermi level.", "hole_barrier_eV": "The Fermi level less the substrate's valence edge.", "work_of_separation_J_per_m2": "The energy to part the interface into two relaxed slabs, with the film still strained.", "shortest_distance_across_A": "The shortest distance between an atom of the substrate and one of the film.", "interface_dipole_eV": "How far joining raises the film's levels against the substrate's, from where a common vacuum level puts them."}, "search": ["the learned potential PET-MAD, with D3's dispersion, relaxed 96 placings of 3 pairs of endings, and has a work of separation of 2.35 J/m² for this one, against its own bare slabs", "Ba₃P₄ ends, before relaxing and in one cell of its face, in P, P at 1.1 Å, Ba₃ at 2.3 Å (the cut goes through a plane of P₂, and leaves it partly filled, with P)", "Pd₃S ends, before relaxing and in one cell of its face, in Pd, Pd at 0.3 Å, S at 1.0 Å, Pd at 1.7 Å"], "other_endings": ["with Pd₃S ending in Pd, S at 0.6 Å, Pd at 1.3 Å, Pd₂ at 2.0 Å, the search's own cells rank 0.16 J/m² behind in the same DFT, and that pair was taken no further", "with Pd₃S ending in S, Pd at 0.7 Å, Pd₂ at 1.3 Å, Pd at 2.0 Å, the search's own cells rank 0.44 J/m² behind in the same DFT, and that pair was taken no further"], "bonding": "shortest distance across 2.22 Å (Pd–P, the film's atom first); contacts within 1.17 times their covalent radii and 0.7 Å of both atoms' shortest: Pd–P 10.7 per nm² at 2.22–2.77 Å, Pd–Ba 8.9 per nm² at 2.96–3.77 Å, S–Ba 4.4 per nm² at 3.19–3.42 Å", "structure": {"cell_A": [[6.184, 0.0, 0.0], [0.0, 18.217, 0.0], [0.0, 0.0, 50.4]], "symbols": "P P Ba Ba Ba P P P P Ba Ba Ba P P P P Ba Ba Ba P P P P Ba Ba Ba P P P P Ba Ba Ba P P P P Ba Ba Ba P P P P Ba Ba Ba P P P P Ba Ba Ba P P P P Ba Ba Ba P P P P Ba Ba Ba P P P P Ba Ba Ba P P P P Ba Ba Ba P P S Pd Pd Pd Pd S Pd Pd S Pd Pd Pd Pd S Pd Pd S Pd Pd Pd Pd S Pd Pd S Pd Pd Pd Pd S Pd Pd S Pd Pd Pd Pd S Pd Pd S Pd Pd Pd Pd S Pd Pd S Pd Pd Pd Pd S Pd Pd S Pd Pd Pd Pd S Pd Pd S Pd Pd Pd Pd S Pd Pd S Pd Pd Pd Pd S Pd Pd S Pd Pd Pd Pd S Pd Pd S Pd Pd Pd Pd S Pd Pd", "substrate_atoms": 84, "positions_from_the_learned_potential_A": [[4.9, 2.94, 7.56], [5.08, 4.74, 8.69], [5.09, 7.51, 9.79], [2.02, 3.93, 8.89], [4.99, 1.71, 10.25], [4.45, 4.7, 10.97], [1.82, 1.35, 11.1], [2.81, 6.13, 11.48], [3.12, 0.0, 12.3], [0.05, 5.98, 13.32], [0.0, 0.0, 13.41], [3.15, 3.08, 13.49], [6.15, 9.05, 14.56], [0.13, 3.16, 14.85], [4.77, 7.72, 15.68], [1.51, 4.5, 15.96], [1.6, 7.63, 17.04], [4.64, 4.55, 17.12], [1.6, 1.48, 17.19], [1.51, 4.61, 18.27], [4.77, 1.39, 18.55], [0.13, 5.95, 19.39], [6.15, 0.06, 19.67], [3.15, 6.03, 20.74], [3.1, 0.0, 20.82], [0.05, 3.08, 20.9], [3.05, 9.05, 21.98], [3.22, 3.16, 22.26], [1.68, 7.72, 23.09], [4.6, 4.5, 23.37], [4.71, 7.63, 24.41], [1.56, 4.47, 24.58], [4.74, 1.48, 24.66], [4.64, 4.6, 25.69], [1.74, 1.38, 26.12], [3.26, 5.92, 26.77], [3.16, 18.12, 26.98], [0.1, 6.0, 28.24], [0.11, 17.83, 28.25], [3.12, 3.22, 28.69], [5.86, 8.97, 29.24], [4.14, 7.64, 30.15], [1.81, 12.05, 7.56], [1.99, 13.85, 8.69], [2.0, 16.62, 9.79], [5.11, 13.04, 8.89], [1.9, 10.82, 10.25], [1.36, 13.8, 10.97], [4.91, 10.46, 11.1], [5.9, 15.24, 11.48], [0.03, 9.11, 12.3], [3.15, 15.08, 13.32], [3.1, 9.11, 13.41], [0.05, 12.19, 13.49], [3.05, 18.16, 14.56], [3.22, 12.27, 14.85], [1.68, 16.82, 15.68], [4.6, 13.61, 15.96], [4.69, 16.74, 17.04], [1.55, 13.66, 17.12], [4.69, 10.59, 17.19], [4.6, 13.72, 18.27], [1.68, 10.5, 18.55], [3.22, 15.06, 19.39], [3.05, 9.16, 19.67], [0.05, 15.14, 20.74], [0.0, 9.11, 20.82], [3.15, 12.19, 20.9], [6.15, 18.16, 21.98], [0.13, 12.27, 22.26], [4.77, 16.82, 23.09], [1.51, 13.61, 23.37], [1.59, 16.72, 24.43], [4.61, 13.64, 24.49], [1.51, 10.6, 24.57], [1.48, 13.63, 25.65], [4.64, 10.68, 25.92], [0.09, 14.94, 26.75], [5.93, 9.28, 27.0], [3.11, 14.98, 27.99], [2.82, 8.96, 27.76], [6.14, 12.19, 28.77], [3.07, 0.12, 29.21], [4.1, 16.75, 30.46], [4.89, 7.17, 42.84], [1.81, 6.09, 42.06], [0.23, 8.33, 41.54], [3.38, 8.33, 41.53], [4.9, 5.99, 40.9], [1.8, 4.71, 40.2], [1.79, 6.95, 39.48], [4.9, 8.21, 39.14], [4.89, 5.88, 38.54], [1.8, 4.62, 37.85], [0.25, 6.87, 37.16], [3.35, 6.88, 37.16], [4.89, 4.58, 36.5], [1.8, 7.83, 35.78], [1.65, 5.52, 35.19], [4.98, 6.83, 34.8], [4.81, 4.6, 34.15], [1.51, 7.68, 33.51], [0.2, 5.25, 32.62], [3.16, 5.54, 32.88], [5.0, 7.67, 32.2], [1.75, 5.86, 30.96], [0.19, 3.3, 30.52], [4.54, 5.37, 30.56], [4.89, 11.73, 42.84], [1.81, 10.64, 42.06], [0.23, 12.88, 41.54], [3.38, 12.88, 41.53], [4.9, 10.54, 40.9], [1.8, 9.27, 40.2], [1.79, 11.51, 39.48], [4.9, 12.76, 39.14], [4.89, 10.43, 38.54], [1.8, 9.18, 37.85], [0.25, 11.43, 37.16], [3.35, 11.43, 37.16], [4.89, 9.13, 36.5], [1.81, 12.36, 35.73], [1.72, 10.04, 35.2], [4.91, 11.41, 34.8], [4.99, 9.12, 34.22], [1.98, 12.18, 33.39], [0.25, 10.04, 32.68], [3.28, 9.81, 32.96], [4.88, 12.27, 32.18], [1.95, 10.79, 31.22], [1.81, 8.27, 30.8], [4.22, 10.13, 30.45], [4.89, 16.28, 42.84], [1.81, 15.19, 42.06], [0.23, 17.44, 41.54], [3.38, 17.44, 41.53], [4.9, 15.1, 40.9], [1.8, 13.82, 40.2], [1.79, 16.06, 39.48], [4.9, 17.31, 39.14], [4.89, 14.99, 38.54], [1.8, 13.73, 37.85], [0.25, 15.98, 37.16], [3.35, 15.99, 37.16], [4.89, 13.69, 36.5], [1.81, 16.99, 35.84], [1.83, 14.57, 35.2], [4.92, 15.94, 34.78], [4.89, 13.69, 34.13], [1.62, 16.74, 33.61], [0.42, 14.33, 32.77], [3.31, 14.62, 32.76], [5.43, 16.82, 32.2], [1.34, 14.61, 30.61], [2.91, 12.81, 30.46], [5.01, 14.63, 30.53], [4.89, 2.62, 42.84], [1.81, 1.53, 42.06], [0.23, 3.77, 41.54], [3.38, 3.77, 41.53], [4.9, 1.43, 40.9], [1.8, 0.16, 40.2], [1.79, 2.4, 39.48], [4.9, 3.65, 39.14], [4.89, 1.32, 38.54], [1.8, 0.07, 37.85], [0.25, 2.32, 37.16], [3.35, 2.32, 37.16], [4.89, 0.02, 36.5], [1.79, 3.33, 35.85], [1.82, 0.97, 35.18], [4.82, 2.31, 34.71], [4.97, 0.03, 34.18], [1.82, 3.21, 33.57], [0.34, 1.02, 32.74], [3.24, 0.58, 32.8], [4.2, 3.11, 32.06], [1.98, 2.2, 31.52], [1.88, 16.96, 30.97], [4.87, 0.9, 30.53]], "relaxed_positions_A": [[4.9, 2.94, 7.56], [5.08, 4.74, 8.69], [5.09, 7.51, 9.79], [2.02, 3.93, 8.89], [4.99, 1.71, 10.25], [4.45, 4.7, 10.97], [1.82, 1.35, 11.1], [2.81, 6.13, 11.48], [3.12, 0.0, 12.3], [0.05, 5.98, 13.32], [0.0, 0.0, 13.41], [3.15, 3.08, 13.49], [6.15, 9.05, 14.56], [0.13, 3.16, 14.85], [4.77, 7.72, 15.68], [1.51, 4.5, 15.96], [1.6, 7.63, 17.04], [4.64, 4.55, 17.12], [1.6, 1.48, 17.19], [1.51, 4.61, 18.27], [4.77, 1.39, 18.55], [0.13, 5.95, 19.39], [6.15, 0.06, 19.67], [3.15, 6.03, 20.74], [3.1, 0.0, 20.82], [0.05, 3.08, 20.9], [3.05, 9.05, 21.98], [3.22, 3.16, 22.26], [1.68, 7.72, 23.09], [4.6, 4.5, 23.37], [4.72, 7.61, 24.44], [1.59, 4.47, 24.59], [4.74, 1.49, 24.64], [4.68, 4.6, 25.7], [1.75, 1.41, 26.09], [3.29, 5.89, 26.8], [3.17, 18.16, 26.94], [0.15, 6.01, 28.28], [0.11, 17.87, 28.24], [3.16, 3.21, 28.73], [5.89, 9.0, 29.35], [4.21, 7.7, 30.13], [1.81, 12.05, 7.56], [1.99, 13.85, 8.69], [2.0, 16.62, 9.79], [5.11, 13.04, 8.89], [1.9, 10.82, 10.25], [1.36, 13.8, 10.97], [4.91, 10.46, 11.1], [5.9, 15.24, 11.48], [0.03, 9.11, 12.3], [3.15, 15.08, 13.32], [3.1, 9.11, 13.41], [0.05, 12.19, 13.49], [3.05, 18.16, 14.56], [3.22, 12.27, 14.85], [1.68, 16.82, 15.68], [4.6, 13.61, 15.96], [4.69, 16.74, 17.04], [1.55, 13.66, 17.12], [4.69, 10.59, 17.19], [4.6, 13.72, 18.27], [1.68, 10.5, 18.55], [3.22, 15.06, 19.39], [3.05, 9.16, 19.67], [0.05, 15.14, 20.74], [0.0, 9.11, 20.82], [3.15, 12.19, 20.9], [6.15, 18.16, 21.98], [0.13, 12.27, 22.26], [4.77, 16.82, 23.09], [1.51, 13.61, 23.37], [1.57, 16.72, 24.46], [4.62, 13.63, 24.51], [1.52, 10.61, 24.58], [1.49, 13.66, 25.65], [4.71, 10.66, 25.92], [0.08, 14.93, 26.78], [6.02, 9.27, 27.02], [3.09, 15.01, 28.03], [2.87, 8.95, 27.75], [6.23, 12.19, 28.77], [3.08, 0.12, 29.19], [4.07, 16.8, 30.47], [4.85, 7.12, 42.87], [1.78, 6.03, 42.09], [0.2, 8.27, 41.57], [3.34, 8.27, 41.56], [4.86, 5.93, 40.93], [1.76, 4.66, 40.23], [1.76, 6.9, 39.51], [4.86, 8.15, 39.17], [4.86, 5.82, 38.57], [1.77, 4.57, 37.88], [0.22, 6.82, 37.19], [3.31, 6.82, 37.19], [4.86, 4.52, 36.53], [1.77, 7.81, 35.8], [1.64, 5.51, 35.21], [4.9, 6.77, 34.85], [4.75, 4.51, 34.2], [1.62, 7.69, 33.46], [0.17, 5.27, 32.75], [3.14, 5.5, 32.89], [4.92, 7.66, 32.27], [1.65, 6.07, 31.18], [0.17, 3.31, 30.55], [4.63, 5.43, 30.63], [4.85, 11.67, 42.87], [1.78, 10.58, 42.09], [0.2, 12.83, 41.57], [3.34, 12.83, 41.56], [4.86, 10.49, 40.93], [1.76, 9.21, 40.23], [1.76, 11.45, 39.51], [4.86, 12.7, 39.17], [4.86, 10.38, 38.57], [1.77, 9.12, 37.88], [0.22, 11.37, 37.19], [3.31, 11.38, 37.19], [4.86, 9.08, 36.53], [1.78, 12.36, 35.81], [1.73, 10.04, 35.21], [4.87, 11.36, 34.84], [4.94, 9.06, 34.24], [1.96, 12.2, 33.43], [0.25, 10.02, 32.79], [3.29, 9.86, 32.96], [4.93, 12.25, 32.22], [1.92, 10.88, 31.3], [1.63, 8.47, 30.76], [4.17, 10.18, 30.44], [4.85, 16.23, 42.87], [1.78, 15.14, 42.09], [0.2, 17.38, 41.57], [3.34, 17.38, 41.56], [4.86, 15.04, 40.93], [1.76, 13.77, 40.23], [1.76, 16.01, 39.51], [4.86, 17.26, 39.17], [4.86, 14.93, 38.57], [1.77, 13.68, 37.88], [0.22, 15.93, 37.19], [3.31, 15.93, 37.19], [4.86, 13.63, 36.53], [1.77, 16.96, 35.89], [1.81, 14.56, 35.22], [4.89, 15.88, 34.84], [4.91, 13.65, 34.17], [1.62, 16.74, 33.63], [0.41, 14.33, 32.8], [3.31, 14.6, 32.82], [5.33, 16.78, 32.29], [1.37, 14.62, 30.68], [2.96, 12.87, 30.54], [5.08, 14.72, 30.52], [4.85, 2.56, 42.87], [1.78, 1.48, 42.09], [0.2, 3.72, 41.57], [3.34, 3.72, 41.56], [4.86, 1.38, 40.93], [1.76, 0.1, 40.23], [1.76, 2.34, 39.51], [4.86, 3.6, 39.17], [4.86, 1.27, 38.57], [1.77, 0.02, 37.88], [0.22, 2.27, 37.19], [3.31, 2.27, 37.19], [4.86, -0.03, 36.53], [1.75, 3.3, 35.87], [1.78, 0.96, 35.21], [4.79, 2.24, 34.79], [4.91, -0.01, 34.21], [1.79, 3.19, 33.54], [0.31, 1.0, 32.78], [3.2, 0.63, 32.83], [4.25, 3.11, 32.14], [1.9, 2.13, 31.52], [1.85, 16.99, 31.02], [4.86, 0.87, 30.59]], "largest_force_eV_per_A": 0.079}, "notes_on_the_results": {"warnings": ["The slab of Ba₃P₄ carries a field, by which its levels are put 0.31 eV higher at the interface than in its middle. The values are less sure for that.", "Alone, the slab of Ba₃P₄ has states deep in its gap, as a face that isn't fully reconstructed does. Its bare levels, the dipole and the work may therefore be far from a real surface's, and so may the line-up where the crystals hardly bond.", "The joined cell has rearranged, moving an atom of P in Ba₃P₄ by 2.4 Å and an atom of Pd in Pd₃S by 1.8 Å, and another search could end elsewhere.", "The crystals have begun to react or mix, and the values include that. These atoms have lost at least half of their shortest bonds to their own crystal, and are bonded to the other: 1 Pd of Pd₃S (from S to Ba) and 1 Pd of Pd₃S (from S to P).", "Alone, the slab of Ba₃P₄ has rearranged, moving an atom of P by 4.3 Å. Its bare levels are that slab's, and the work is measured against it.", "The method joins the film to the table's slab again only where under 0.5 J/m² of work is left, so this joined cell is the search's own, and may not be the lowest. A lower one would have a higher work, and could have another line-up and dipole.", "The comparison with measurements had each search's own bare slabs and joined cell, so it doesn't test a work that is found this way."], "why_null": "Values of bare_ionisation_energy_eV, bare_electron_affinity_eV and interface_dipole_eV that aren't known to be sound are left out."}, "run_times": ["structure search with the learned potential PET-MAD and D3 (180 atoms): 718 s on 16 vCPUs (AMD EPYC).", "r²SCAN+rVV10 potentials and edges of a bulk crystal in our DFT code (14 atoms): 18 s on 16 vCPUs (Intel Xeon).", "HSE06 band edges of a bulk crystal in our DFT code (14 atoms): 19 s on 16 vCPUs (AMD EPYC).", "r²SCAN+rVV10 relaxation of a slab in our DFT code, 7 runs (84 to 180 atoms): 250 to 3,537 s each on 16 vCPUs (AMD EPYC, Intel Xeon).", "r²SCAN+rVV10 single point of a slab in our DFT code, 3 runs (180 atoms): 251 to 630 s each on 60 vCPUs (AMD EPYC, Intel Xeon).", "r²SCAN+rVV10 single point of a slab in our DFT code, 4 runs (84 to 96 atoms): 104 to 311 s each on 16 vCPUs (Intel Xeon).", "r²SCAN+rVV10 single point of the table's slab in our DFT code (84 atoms): 84 s on 16 vCPUs (AMD EPYC).", "HSE06 band edges of Ba₃P₄, at listed points and over the zone, in our DFT code (14 atoms): 31 s on 16 vCPUs (AMD EPYC)."]}